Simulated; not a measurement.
{"film": "amorphous In–Ga–Zn oxide (In:Ga:Zn = 4:2:3)", "defect": "an oxygen vacancy", "series": "Oxygen vacancies in amorphous In–Ga–Zn oxide (In:Ga:Zn = 4:2:3), from site to site", "method": "Plane-wave PAW DFT in our DFT code, at the one k-point (¼, ¼, ¼) and at the film's own fixed lattice. r²SCAN found the structures, with the middle of a smooth cutoff at 330 eV in the searches and then at 540 eV. HSE06, DD-PBE0 and HISS are single points at those structures, at 510 eV. DD-PBE0 has 1/ε∞ = 0.267 of exact exchange, by the film's calculated ε∞, and HISS is a double range-separated hybrid. An even number of electrons was relaxed without spin, and then tested for a lower magnetic state in r²SCAN, but in the hybrids only at saddles with a narrow gap. \"HSE06, relaxed\" is no single point, but has each structure converged again in HSE06. At each charge DFT relaxed starting structures about the site, and for a full shell that stayed there a learned potential proposed more. The lowest form at the site was taken, which needn't be the lowest in the cell. Where hops were searched, it then settled, step by step, into any lower minimum that it reaches with its electrons kept, either over less than 0.2 eV or, if that minimum is no hop away, by a way no higher than its lowest hop. Values are for the settled form unless they say otherwise. A vacancy lies at that O site of the perfect film which is left over when all O are matched to those by the least movement, so it can move while trapped electrons stay on some of the same metals. An ionised one often settles at another site, and its main level then includes that move. Annealing, which wasn't done, would let an ionised one find lower sites and the glass close up further about it, and so raise its levels. A hop moves an O or H by over 1.5 Å to another site, or changes what an H is bonded to. It keeps any trapped electrons at every minimum and saddle on its way, and in r²SCAN has a barrier back of at least 0.15 eV. Its barrier is r²SCAN's highest saddle over the start, with no zero-point energy or correction for images. Where it has several, those within 0.1 eV of that one were tested too, and some lower ones, as where its prefactor is large. Its rate adds the waiting time over any of them that lengthens the wait by a quarter or more in some method. An untested one may still be the slowest. A rate is along that one way, and counts no time in any minimum but the start. A hop's end may fall further. A single hop may be undone, so these aren't the activation energies of diffusion. Climbing-image nudged elastic bands (NEBs) ran towards the likeliest neighbouring minima. A saddle was sought at each hump, and any that converged was relaxed down both sides, until saddles, or NEBs with no hump, joined the two ends, or a few rounds had run. The lowest hops found are given, with each sort of end in turn. Rates are from harmonic transition-state theory with quantum modes and no thermal expansion, times Skodje and Truhlar's tunnelling factor for a parabolic barrier. A prefactor is one saddle's rate divided by exp(−barrier/kT), so it includes the zero-point energy, which the barrier leaves out. Every method's rate has r²SCAN's prefactor, in which any other mode within 15 cm⁻¹ of zero counts as 15. The modes are the whole cell's, at the lower cutoff. Structures and charges are r²SCAN's. In, Ga and Zn count as bonded to O within 2.65, 2.35 and 2.5 Å, and to H within 2.45, 2.2 and 2.25. A bond to O is broken or made if it passes that by 0.15 Å on both sides. Coordinates are in Å from the O, the vacant site, the H or the middle of two H.", "film's_making": "The film is modelled by 6 cubic, periodic and stoichiometric cells of 168 atoms, with no surface and no hydrogen of their own. A learned potential cooled each from a melt, at 10 K/ps from 1,900 to 700 K, at no pressure. 2 more of this film's cells were dropped for beginning to crystallise. r²SCAN relaxed the cells to zero pressure, though a cube keeps a shear stress of about 1 GPa, and aged them: it put a vacancy (neutral, and +2) or a proton at each O, or a hydride beside each metal atom, relaxed, undid that and relaxed again, and kept any form that was over 0.04 eV lower with no O–O or metal–metal bond. A wider search can still find lower ones. A sputtered or ALD film isn't made so, and its structure may differ.", "known_errors": "At 34 sites r²SCAN's search was repeated with twice the effort and another seed. Of their 50 lowest barriers, 37 stayed within 0.05 eV. The rest moved by a median of 24%, and three several-fold, mostly as the defect began in another form. At the full cutoff and with opposite finite differences, 12 hops' r²SCAN prefactors moved by 0.08 of a decade (root mean square; 20%), but the harmonic approximation itself wasn't tested. Converged again in cells eight times as large, in r²SCAN at the lower cutoff, 61 barriers moved by 0.10 eV (root mean square; 12% of their mean), and most where the defect rearranges the film widely. Nine more had saddles whose filled level lay over r²SCAN's conduction edge or within 0.3 eV of it, and at least four of those ionised. Even with their electrons kept at the defect, the nine fell by 25% on average (17% in HSE06 at those structures), and two by over 75%. At the same structures, 31 r²SCAN barriers differed in VASP by 0.05 eV (root mean square; 6%). Against the RPA at the same structures, 36 barriers of defects with H were on average 12% lower in r²SCAN, and 7 to 8% in HSE06 and DD-PBE0, while HISS's scattered by 12%. For 24 of bare vacancies, the root mean square difference was 5% in HSE06 and DD-PBE0, 10% in r²SCAN and 14% in HISS. ", "lab_check": "We found no measured barrier or rate that is known to be this defect's, so these values are unchecked. Models of films' anneals and transistors' drift that were built on like calculations have missed their tests against measurements.", "cell": {"atoms": "In32 Ga16 Zn24 O96", "side_Å": 12.96, "film's_density_g/cm³": 6.04}, "site": "cell 4, site 127 (In3Zn), an O that was chosen at random, apart from its cell's others", "charges": [{"charge": "+2", "start": {"vacant_O_site_in_the_perfect_film,_which_isn't_the_chosen_one": {"its_metals_(and_how_many_O_each_has)": "Ga at 1.85 Å (4 O), Ga at 2.03 Å (5 O), In at 2.24 Å (6 O), In at 2.29 Å (6 O)", "Bader_charge_e": -1.32, "electron's_potential_energy_over_the_mean_at_O_eV": 0.07}}, "search": "19 relaxations at neighbouring places, 29 NEBs and 33 saddles", "hops": [{"hop": "the vacancy moves", "saddles_on_the_way": 2, "film's_change": {"furthest_move": "O by 2.07 Å", "move_over_0.5_Å": "2 O and 1 Ga", "bonds_broken": "1 Ga–O and 2 Zn–O", "bonds_made": "3 Ga–O"}, "saddle": {"its_unstable_mode_moves_most": "O", "moving_O's_metals": "In at 2.01 Å (5 O), In at 2.06 Å (5 O)", "atoms_within_3.5_Å_of_the_moving_O_xyz": "O 0.00 0.00 0.00; In 0.33 -1.08 -1.66; In -1.72 1.13 -0.03; Ga 1.05 2.10 1.02; O -0.65 1.78 1.77; Zn 0.03 -2.50 0.97; O 1.94 -1.67 1.20; O -1.15 1.89 -2.00; O 2.66 1.16 0.84; O 2.48 -0.73 -1.59; O -1.70 -1.28 -2.31; Ga 3.14 -0.69 0.21; In -0.44 0.32 3.21; Ga 0.63 2.63 -2.03; O -3.42 -0.17 -0.05; O -0.20 -1.72 2.99; O 0.77 3.38 -0.34", "imaginary_wavenumber_cm⁻¹": 125}, "end": {"metals_about_the_emptied_site": "In2Zn"}, "end_over_the_start_eV": {"r²SCAN": -0.11, "HSE06": 0.01, "DD-PBE0": 0.02, "HISS": 0.08, "HSE06, relaxed": 0.0}, "barrier_eV": {"r²SCAN": 0.36, "HSE06": 0.44, "DD-PBE0": 0.45, "HISS": 0.51, "HSE06, relaxed": 0.45}, "barrier's_range_across_methods": {"eV": 0.15, "percent_of_their_mean": 34}, "zero-point_change_eV": -0.01, "rates": {"100 °C": {"prefactor_THz": 0.98, "log10_of_the_rate_per_second": {"r²SCAN": 7.1, "HSE06": 6.0, "DD-PBE0": 5.9, "HISS": 5.1, "HSE06, relaxed": 6.0}, "range_in_decades": 2.0}, "250 °C": {"prefactor_THz": 0.94, "log10_of_the_rate_per_second": {"r²SCAN": 8.5, "HSE06": 7.7, "DD-PBE0": 7.6, "HISS": 7.0, "HSE06, relaxed": 7.7}, "range_in_decades": 1.4}, "400 °C": {"prefactor_THz": 0.92, "log10_of_the_rate_per_second": {"r²SCAN": 9.2, "HSE06": 8.6, "DD-PBE0": 8.6, "HISS": 8.1, "HSE06, relaxed": 8.6}, "range_in_decades": 1.1}}}, {"hop": "the vacancy moves", "saddles_on_the_way": 4, "film's_change": {"furthest_move": "O by 3.06 Å", "move_over_0.5_Å": "4 O, 1 Ga, 1 In and 1 Zn", "bonds_broken": "2 In–O, 1 Ga–O and 4 Zn–O", "bonds_made": "2 In–O and 3 Ga–O"}, "saddle": {"its_unstable_mode_moves_most": "O", "moving_O's_metals": "Ga at 1.82 Å (4 O), In at 2.11 Å (5 O), In at 2.28 Å (6 O)", "atoms_within_3.5_Å_of_the_moving_O_xyz": "O 0.00 0.00 0.00; Ga 0.75 1.60 -0.44; In 0.23 -2.09 0.13; In -1.84 -0.10 1.35; O -2.55 0.75 -0.47; Zn -1.85 -0.36 -1.98; O 2.34 -1.68 -0.14; O 0.83 2.50 1.17; O -1.02 -2.11 1.70; O 2.43 1.29 -0.99; O -1.72 -2.12 -1.06; Ga 1.00 1.20 2.50; O -0.61 0.47 2.99; O -0.10 2.51 -1.82; In 2.42 -0.44 -1.99; O 2.57 0.25 2.21; Zn -2.07 2.46 -1.22", "imaginary_wavenumber_cm⁻¹": 41}, "end": {"metals_about_the_emptied_site": "In3Zn"}, "end_over_the_start_eV": {"r²SCAN": 1.1, "HSE06": 1.2, "DD-PBE0": 1.22, "HISS": 1.32, "HSE06, relaxed": 1.2}, "barrier_eV": {"r²SCAN": 1.26, "HSE06": 1.39, "DD-PBE0": 1.4, "HISS": 1.45}, "barrier's_range_across_methods": {"eV": 0.19, "percent_of_their_mean": 14}, "zero-point_change_eV": -0.02, "other_saddles_that_slow_it": [{"over_r²SCAN's_highest_eV": {"r²SCAN": -0.02, "HSE06": 0.0, "DD-PBE0": 0.0, "HISS": 0.03}, "imaginary_wavenumber_cm⁻¹": 69, "zero-point_change_eV": 0.0, "prefactor_THz": {"100 °C": 5.3, "250 °C": 5.4, "400 °C": 5.5}}], "rates": {"100 °C": {"prefactor_THz": 33.0, "log10_of_the_rate_per_second": {"r²SCAN": -4.2, "HSE06": -6.1, "DD-PBE0": -6.3, "HISS": -7.3}, "range_in_decades": 3.1}, "250 °C": {"prefactor_THz": 34.0, "log10_of_the_rate_per_second": {"r²SCAN": 0.7, "HSE06": -0.7, "DD-PBE0": -0.9, "HISS": -1.6}, "range_in_decades": 2.2}, "400 °C": {"prefactor_THz": 35.0, "log10_of_the_rate_per_second": {"r²SCAN": 3.3, "HSE06": 2.3, "DD-PBE0": 2.2, "HISS": 1.6}, "range_in_decades": 1.7}}, "notes": ["At the saddle, a run in relaxed HSE06 failed.", "Its rates count the other saddle given too, while the barrier and the prefactor beside them are those of r²SCAN's highest alone. A height over it is from single points at both saddles, as the search left them, with spin tested only at a narrow gap."]}, {"hop": "the vacancy moves", "saddles_on_the_way": 4, "film's_change": {"furthest_move": "O by 3.08 Å", "move_over_0.5_Å": "6 O and 1 Ga", "bonds_broken": "3 In–O, 2 Ga–O and 1 Zn–O", "bonds_made": "3 In–O and 2 Ga–O"}, "saddle": {"its_unstable_mode_moves_most": "O", "moving_O's_metals": "Zn at 1.89 Å (4 O), Ga at 1.94 Å (5 O), In at 2.20 Å (5 O)", "atoms_within_3.5_Å_of_the_moving_O_xyz": "O 0.00 0.00 0.00; Zn -0.65 1.66 -0.62; Ga -0.40 -1.88 -0.25; In 1.50 -0.07 1.61; O 1.53 -1.87 0.34; O -2.30 -1.46 -0.48; In -2.75 0.21 0.91; O 0.00 -0.26 2.93; In 2.15 -1.26 -1.66; O -2.60 1.27 -0.91; O -1.11 2.73 0.99; O 0.20 -2.36 -2.02; O 1.43 2.10 2.04; O -0.41 2.54 -2.27", "imaginary_wavenumber_cm⁻¹": 122}, "end": {"metals_about_the_emptied_site": "In2GaZn"}, "end_over_the_start_eV": {"r²SCAN": -0.01, "HSE06": 0.13, "DD-PBE0": 0.14, "HISS": 0.23, "HSE06, relaxed": 0.13}, "barrier_eV": {"r²SCAN": 1.42, "HSE06": 1.59, "DD-PBE0": 1.61, "HISS": 1.74, "HSE06, relaxed": 1.59}, "barrier's_range_across_methods": {"eV": 0.32, "percent_of_their_mean": 20}, "zero-point_change_eV": -0.02, "rates": {"100 °C": {"prefactor_THz": 18.0, "log10_of_the_rate_per_second": {"r²SCAN": -6.0, "HSE06": -8.3, "DD-PBE0": -8.5, "HISS": -10.2, "HSE06, relaxed": -8.3}, "range_in_decades": 4.3}, "250 °C": {"prefactor_THz": 18.0, "log10_of_the_rate_per_second": {"r²SCAN": -0.5, "HSE06": -2.1, "DD-PBE0": -2.3, "HISS": -3.5, "HSE06, relaxed": -2.1}, "range_in_decades": 3.0}, "400 °C": {"prefactor_THz": 18.0, "log10_of_the_rate_per_second": {"r²SCAN": 2.6, "HSE06": 1.3, "DD-PBE0": 1.2, "HISS": 0.2, "HSE06, relaxed": 1.3}, "range_in_decades": 2.4}}}]}, {"charge": "0", "start": {"vacant_O_site_in_the_perfect_film": {"its_metals_(and_how_many_O_each_has)": "Zn at 2.08 Å (5 O), In at 2.11 Å (6 O), In at 2.18 Å (6 O), In at 2.21 Å (6 O)", "Bader_charge_e": -1.29, "electron's_potential_energy_over_the_mean_at_O_eV": 0.21}, "trapped_electrons": {"of_the_highest_filled_level": "In with 5 O has 15% (and gains 0.54 e), In with 5 O has 9% (and gains 0.28 e), In with 5 O has 5% (and gains 0.15 e)", "closest_of_those_metals": "In–In at 2.99 Å, against 3.14 in the perfect film"}}, "search": "13 relaxations at neighbouring places, 11 NEBs and 11 saddles", "ionising": "It can give electrons to the conduction band. In r²SCAN the lowest such way found has its top 0.10 eV over the start. That is only an upper bound, and has no rate, since the band lies well over its true edge at this k-point. That way is lower than any hop that was found at this charge, so in r²SCAN it would probably ionise first.", "hops": [{"hop": "the vacancy moves", "saddles_on_the_way": 1, "film's_change": {"furthest_move": "O by 2.80 Å", "move_over_0.5_Å": "1 O, 1 Zn and 1 In", "bonds_broken": "1 In–O and 2 Zn–O", "bonds_made": "2 In–O and 2 Zn–O"}, "saddle": {"its_unstable_mode_moves_most": "O", "moving_O's_metals": "Zn at 2.02 Å (4 O), In at 2.07 Å (5 O)", "atoms_within_3.5_Å_of_the_moving_O_xyz": "O 0.00 0.00 0.00; Zn -1.05 1.66 -0.47; In 1.61 -0.29 1.28; Zn 0.18 -0.53 -2.51; Zn -2.72 -0.25 0.99; In 0.12 -2.91 -0.14; O -2.74 0.72 -0.66; In 2.45 0.83 -1.54; O -0.66 -2.22 -1.96; O -0.89 2.66 1.34; O 1.98 -2.34 0.54; Ga -0.04 1.78 2.72; O 1.74 1.39 2.50", "imaginary_wavenumber_cm⁻¹": 200}, "end": {"trapped_electrons": {"of_the_highest_filled_level": "In with 3 O has 20% (and gains 0.75 e), Zn with 3 O has 16% (and gains 0.35 e)", "closest_of_those_metals": "In–Zn at 2.69 Å, against 3.27 in the perfect film"}, "metals_about_the_emptied_site": "In2Zn2"}, "end_over_the_start_eV": {"r²SCAN": 0.19, "HSE06": 0.03, "DD-PBE0": -0.02, "HISS": -0.27, "HSE06, relaxed": 0.06}, "barrier_eV": {"r²SCAN": 1.39, "HSE06": 1.52, "DD-PBE0": 1.57, "HISS": 1.79, "HSE06, relaxed": 1.55}, "barrier's_range_across_methods": {"eV": 0.4, "percent_of_their_mean": 25}, "zero-point_change_eV": -0.03, "rates": {"100 °C": {"prefactor_THz": 10.0, "log10_of_the_rate_per_second": {"DD-PBE0": -8.2, "HISS": -11.1}, "range_in_decades": 2.9}, "250 °C": {"prefactor_THz": 9.2, "log10_of_the_rate_per_second": {"DD-PBE0": -2.2, "HISS": -4.2}, "range_in_decades": 2.1}, "400 °C": {"prefactor_THz": 8.8, "log10_of_the_rate_per_second": {"DD-PBE0": 1.2, "HISS": -0.4}, "range_in_decades": 1.6}}, "notes": ["At the saddle, in r²SCAN, HSE06 and relaxed HSE06, the highest filled level lies over the conduction edge or within 0.3 eV of it, so in a larger cell the band may take its electrons."]}], "notes": ["At the start, in r²SCAN, the highest filled level lies over the conduction edge or within 0.3 eV of it, so in a larger cell the band may take its electrons."]}], "note_on_the_runs": "A run of rough relaxations has up to four, with the time of all and the steps of the longest.", "run_times": ["rough r²SCAN relaxations of a search, in our DFT code, 10 runs (167 atoms): 58 to 526 s each on 8 vCPUs (AMD EPYC).", "rough r²SCAN bands, with their saddles and descents, in our DFT code, 40 runs (167 atoms): 181 to 1,558 s each on 8 vCPUs (AMD EPYC).", "r²SCAN saddle search and single point, in our DFT code, 5 runs (167 atoms): 312 to 384 s each on 8 vCPUs (AMD EPYC).", "single points in HSE06, DD-PBE0, HISS, with the search for lower states, in our DFT code, 8 runs (167 atoms): 38 to 97 s each on one H200.", "HSE06 saddle search and single point, in our DFT code, 3 runs (167 atoms): 27 to 35 s each on one H200.", "r²SCAN relaxation and single point, in our DFT code, 4 runs (167 atoms): 181 to 280 s each on 8 vCPUs (AMD EPYC).", "HSE06 relaxation and single point, in our DFT code, 4 runs (167 atoms): 23 to 31 s each on one H200.", "the whole cell's rough r²SCAN force constants, by finite differences, in our DFT code, 6 runs (167 atoms): 167 to 199 s each on one H200.", "the whole cell's rough r²SCAN force constants, by finite differences, in our DFT code (167 atoms): 168 s on one H100.", "single points in r²SCAN, HSE06, DD-PBE0, HISS, with the search for lower states, in our DFT code, 2 runs (167 atoms): 41 s each on one H100."]}